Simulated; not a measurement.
{"material": "amorphous Si₁₁Sb₉S₈₀", "family": "chalcogenide glasses", "design": {"Ge": 0, "As": 0, "Sb": 9, "Si": 11, "Ga": 0, "chalcogens": {"S": 100}}, "nominal_atomic_percent": {"Si": 11, "Sb": 9, "S": 80.0}, "method": "One small cell of this glass. Two learned potentials were used, both NEPs fitted to r²SCAN-D3. The second is the first, fitted further with 1,739 structures of Sb with S, Se or Te. The second quenched this cell from the melt, at the density of its own larger glasses. The first's quench, which is also among the runs, only gave the glass's own record its density. r²SCAN-D3 in the DFT code relaxed the atoms without spin, with the volume held, and HSE06 was run on the result. A gap lies between a cell's highest filled and lowest empty levels at Γ. The gap without tail states leaves about four orbitals per hundred atoms out of each band. The formation energy is from the elements' crystals, with no correction. The quench is many orders of magnitude faster than any real melt's, and the glass has no hydrogen or pores, so a deposited film may be denser or lighter. This composition may crystallise or unmix when it is really melted. The potentials' structures are approximate, which can leave the gaps a little too narrow, and the second's haven't been compared with measurements. No glass with Sb and without Ge was compared with measurements.", "check_against_measurements": "None of these values has been checked against measurements.", "atoms_in_the_cell": {"S": 66, "Sb": 8, "Si": 9}, "shows_crystalline_order": false, "formation_energy_ev_per_atom": -0.234, "r2scan_gap_ev": null, "r2scan_gap_without_tail_states_ev": 2.524, "hse06_gap_ev": null, "hse06_gap_without_tail_states_ev": 3.247, "relaxation": {"converged": true, "largest_force_left_ev_per_angstrom": 0.051}, "structure_from_the_learned_potential": {"cubic_cell_side_angstrom": 13.314, "positions_angstrom": {"S": [[7.464, 0.753, 10.926], [7.728, 3.586, 12.535], [4.969, 7.885, 9.776], [1.112, 11.842, 5.082], [11.162, 12.78, 6.317], [12.266, 2.9, 7.653], [2.82, 13.063, 1.869], [12.132, 2.654, 1.333], [9.914, 0.919, 5.591], [1.934, 3.661, 9.402], [12.013, 12.601, 0.597], [9.105, 0.981, 1.685], [10.671, 4.12, 1.216], [9.215, 11.591, 8.638], [3.004, 11.994, 5.761], [6.998, 7.765, 9.425], [5.051, 10.564, 7.801], [12.105, 6.091, 9.546], [0.338, 5.215, 12.671], [7.493, 4.354, 5.802], [10.388, 6.459, 6.181], [0.002, 11.66, 11.005], [2.077, 2.92, 1.482], [3.137, 6.192, 7.198], [7.102, 4.233, 2.322], [7.419, 8.25, 5.353], [4.561, 5.654, 4.189], [0.419, 8.468, 12.157], [7.999, 0.171, 5.832], [3.433, 0.112, 11.405], [4.235, 1.996, 11.644], [1.697, 7.236, 1.959], [11.329, 9.151, 9.09], [9.36, 3.56, 9.538], [7.208, 1.167, 7.449], [13.162, 5.074, 4.024], [8.439, 9.534, 11.908], [2.174, 2.978, 6.219], [5.107, 7.92, 1.212], [9.736, 9.724, 7.994], [5.414, 6.387, 13.195], [9.963, 6.386, 4.168], [5.205, 2.311, 4.717], [6.053, 9.343, 4.23], [2.269, 1.441, 2.887], [8.517, 8.606, 1.955], [6.762, 11.209, 3.879], [3.776, 5.235, 13.12], [11.858, 7.335, 1.568], [3.911, 3.875, 1.486], [3.53, 10.101, 6.491], [10.203, 10.004, 4.392], [0.964, 10.498, 9.649], [5.147, 3.478, 8.258], [12.999, 9.973, 8.131], [4.855, 6.339, 6.137], [10.882, 12.73, 8.339], [6.858, 10.807, 11.757], [10.673, 1.293, 11.756], [13.199, 8.28, 4.769], [4.423, 9.855, 9.608], [7.888, 7.657, 11.27], [12.459, 12.505, 2.629], [1.268, 0.37, 8.389], [4.358, 9.581, 0.227], [5.882, 10.953, 0.254]], "Sb": [[6.341, 1.591, 12.954], [0.946, 6.559, 10.708], [11.785, 3.687, 9.97], [9.26, 3.18, 2.981], [12.888, 6.282, 6.137], [1.276, 11.25, 2.664], [1.057, 0.613, 10.814], [8.89, 10.937, 2.546]], "Si": [[0.987, 2.418, 7.911], [13.271, 6.984, 3.116], [9.041, 8.285, 3.974], [3.187, 4.114, 7.713], [8.846, 2.351, 11.209], [0.274, 7.062, 0.396], [6.111, 4.155, 4.166], [6.213, 2.823, 6.524], [10.892, 1.115, 0.56]]}}, "structure_relaxed_by_dft": {"cubic_cell_side_angstrom": 13.314, "positions_angstrom": {"S": [[7.291, 0.44, 10.717], [7.589, 3.142, 12.624], [4.894, 7.473, 9.446], [1.182, 12.169, 5.077], [11.19, 13.266, 6.737], [12.235, 3.599, 7.687], [2.652, 0.06, 1.603], [12.065, 2.423, 1.347], [10.035, 1.477, 5.999], [2.016, 3.968, 9.365], [11.765, 12.327, 0.792], [8.989, 0.872, 1.853], [10.658, 3.904, 0.966], [9.352, 11.209, 8.533], [2.966, 11.979, 5.971], [6.9, 6.948, 9.311], [4.97, 9.966, 7.282], [11.263, 6.23, 10.12], [0.487, 5.213, 12.602], [7.693, 4.213, 5.948], [10.309, 6.54, 6.507], [0.588, 11.775, 11.565], [2.068, 3.35, 1.695], [3.036, 5.76, 6.534], [7.368, 4.313, 2.37], [7.61, 8.934, 5.621], [5.343, 6.287, 4.201], [0.104, 8.513, 12.469], [8.287, 0.617, 5.35], [3.591, 0.558, 10.552], [4.284, 2.323, 11.399], [1.622, 6.892, 2.131], [12.087, 9.255, 8.787], [9.216, 3.201, 9.547], [6.971, 0.844, 6.945], [13.035, 5.045, 4.512], [8.703, 8.536, 11.635], [2.008, 2.416, 6.497], [4.236, 8.478, 0.998], [10.526, 9.793, 7.603], [5.373, 6.785, 0.77], [9.869, 6.485, 4.496], [5.059, 2.799, 4.66], [6.176, 9.734, 4.316], [2.25, 1.74, 2.835], [8.091, 8.152, 2.17], [6.889, 11.409, 3.425], [4.384, 5.17, 13.207], [11.755, 7.057, 1.784], [4.179, 3.805, 1.382], [3.208, 9.866, 6.284], [10.298, 10.075, 3.784], [1.441, 10.744, 9.966], [5.121, 3.303, 8.218], [0.269, 10.733, 8.337], [4.935, 6.494, 6.213], [10.583, 12.866, 8.654], [7.525, 10.175, 11.332], [10.517, 1.041, 11.847], [13.155, 8.36, 4.838], [4.681, 9.512, 9.286], [7.59, 6.822, 11.222], [12.429, 12.609, 2.755], [0.227, 0.854, 9.167], [4.474, 9.731, 12.71], [6.322, 10.672, 12.93]], "Sb": [[6.035, 1.232, 12.719], [0.312, 6.795, 10.718], [11.526, 3.79, 10.103], [9.443, 3.133, 2.95], [12.809, 6.514, 6.476], [1.323, 11.568, 2.626], [1.299, 0.826, 11.386], [8.724, 10.507, 1.921]], "Si": [[0.756, 2.657, 8.211], [13.18, 6.838, 3.371], [9.014, 8.408, 4.072], [3.189, 3.859, 7.546], [8.653, 1.987, 11.216], [0.17, 6.917, 0.558], [6.406, 4.427, 4.254], [6.196, 2.771, 6.449], [10.729, 0.889, 0.646]]}}, "notes_on_the_results": {"why_null": "Values of r2scan_gap_ev and hse06_gap_ev that aren't known to be sound are left out."}, "run_times": ["the first learned potential's quench at 0.5 K/ps in LAMMPS, 4 melts to a run, 4 runs (400 atoms): 7,112 to 7,211 s each on 4 vCPUs (AMD EPYC).", "the second learned potential's quench at 0.5 K/ps in LAMMPS, 16 melts to a run: 6,176 s on 16 vCPUs (AMD EPYC).", "the second learned potential's quench of small cells in LAMMPS, 6 cells to a run: 150 s on 8 vCPUs (AMD EPYC).", "r²SCAN-D3 relaxation of the atoms in the DFT code, 6 cells to a run: 359 s on 16 vCPUs (Intel Xeon).", "HSE06 single point, 6 cells to a run: 82 s on 16 vCPUs (AMD EPYC).", "r²SCAN-D3 single point, 6 cells to a run: 29 s on 16 vCPUs (AMD EPYC)."]}